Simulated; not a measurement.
{"series": "Paramagnetic K on a cation's site, where that cation's formal charge and the defect's charge add to +4, with S = 3/2", "what_changes": "the host or the site, and with them perhaps the atom that holds the spin", "about": "These values are gathered from the members' own records, and the series may have further members that aren't given here. A pair of members is compared in the methods that have both. The methods disagree on it if two put it in opposite orders, each by more than any stated margin, and it's otherwise too close to tell if one is within that margin. Signs are counted likewise. A percentage is null where the mean size is within the margin. Agreement between methods doesn't show that they're right.", "quantities": [{"quantity": "the isotropic hyperfine coupling of ³⁹K, in MHz", "methods_and_checks": ["These are calculated by DFT in VASP, in HSE06, a dielectric-dependent PBE0, r²SCAN and PBEsol, all at HSE06's static structure, with no spin–orbit coupling. Even in the hybrids, a small isotropic part can be off by tens of per cent or more for that reason, as each record's tests on radicals show. Each cell has one k-point. For the same spin density a coupling goes as 1/S. Against measured couplings, HSE06's median error in size was 7% for nuclei other than transition-metal guests' own, which passed our check, and 39% for those, which missed it: d³ and d⁵ ions were too small, and the d⁷ and d⁸ ions of Co, Ni and Cu too large."], "members": [{"member": "K_Al(+1) in wurtzite AlN", "note": "another state is close", "HSE06": 21.5, "DD-PBE0": 21.3, "r²SCAN": 16.7, "PBEsol": 3.16}, {"member": "K_Ga(+1) in wurtzite GaN", "note": "another state is close", "HSE06": 17.9, "DD-PBE0": 14.3, "r²SCAN": 12.3, "PBEsol": 0.05}], "agreement": {"margin": 1.0, "all methods": {"on_each_member's_sign": {"agree": 1, "disagree": 0, "too_close_to_tell": 1}, "on_each_pair's_order": {"agree": 1, "disagree": 0}}, "DD-PBE0 against HSE06": {"on_each_member's_sign": {"agree": 2, "disagree": 0}, "on_each_pair's_order": {"agree": 1, "disagree": 0}, "mean_difference": -1.9, "mean_absolute_difference_as_percent_of_the_mean_size": 9.6, "mean_absolute_difference_in_changes_between_members_as_percent_of_their_mean_size": 94.4}, "r²SCAN against HSE06": {"on_each_member's_sign": {"agree": 2, "disagree": 0}, "on_each_pair's_order": {"agree": 1, "disagree": 0}, "mean_difference": -5.2, "mean_absolute_difference_as_percent_of_the_mean_size": 26.4, "mean_absolute_difference_in_changes_between_members_as_percent_of_their_mean_size": 22.2}, "PBEsol against HSE06": {"on_each_member's_sign": {"agree": 1, "disagree": 0, "too_close_to_tell": 1}, "on_each_pair's_order": {"agree": 1, "disagree": 0}, "mean_difference": -18.1, "mean_absolute_difference_as_percent_of_the_mean_size": 91.9, "mean_absolute_difference_in_changes_between_members_as_percent_of_their_mean_size": 13.6}}}, {"quantity": "the net spin in the space that is nearer to the guest than to any other atom, in electrons", "methods_and_checks": ["These are calculated by DFT in VASP, in HSE06, a dielectric-dependent PBE0, r²SCAN and PBEsol, all at HSE06's static structure, with no spin–orbit coupling. Even in the hybrids, a small isotropic part can be off by tens of per cent or more for that reason, as each record's tests on radicals show. Each cell has one k-point. For the same spin density a coupling goes as 1/S. Against measured couplings, HSE06's median error in size was 7% for nuclei other than transition-metal guests' own, which passed our check, and 39% for those, which missed it: d³ and d⁵ ions were too small, and the d⁷ and d⁸ ions of Co, Ni and Cu too large."], "members": [{"member": "K_Al(+1) in wurtzite AlN", "note": "another state is close", "HSE06": 0.133, "DD-PBE0": 0.133, "r²SCAN": 0.131, "PBEsol": 0.135}, {"member": "K_Ga(+1) in wurtzite GaN", "note": "another state is close", "HSE06": 0.114, "DD-PBE0": 0.114, "r²SCAN": 0.111, "PBEsol": 0.11}], "agreement": {"margin": 0.02, "all methods": {"on_each_member's_sign": {"agree": 2, "disagree": 0}, "on_each_pair's_order": {"agree": 0, "disagree": 0, "too_close_to_tell": 1}}, "DD-PBE0 against HSE06": {"on_each_member's_sign": {"agree": 2, "disagree": 0}, "on_each_pair's_order": {"agree": 0, "disagree": 0, "too_close_to_tell": 1}, "mean_difference": 0.0, "mean_absolute_difference_as_percent_of_the_mean_size": 0.0, "mean_absolute_difference_in_changes_between_members_as_percent_of_their_mean_size": null}, "r²SCAN against HSE06": {"on_each_member's_sign": {"agree": 2, "disagree": 0}, "on_each_pair's_order": {"agree": 0, "disagree": 0, "too_close_to_tell": 1}, "mean_difference": -0.0025, "mean_absolute_difference_as_percent_of_the_mean_size": 2.0, "mean_absolute_difference_in_changes_between_members_as_percent_of_their_mean_size": null}, "PBEsol against HSE06": {"on_each_member's_sign": {"agree": 2, "disagree": 0}, "on_each_pair's_order": {"agree": 0, "disagree": 0, "too_close_to_tell": 1}, "mean_difference": -0.001, "mean_absolute_difference_as_percent_of_the_mean_size": 2.4, "mean_absolute_difference_in_changes_between_members_as_percent_of_their_mean_size": null}}}]}